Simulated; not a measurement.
{"formula": "Fr2ThF6", "space_group": "P-62m", "property": "effective masses", "method": {"name": "r²SCAN without spin–orbit coupling or phonons, as the bare bands' conductivity masses, averaged over each edge's carriers at 300 K", "program": "The DFT code and BoltzTraP2 26.3.1"}, "notes": ["A carrier's mass is the harmonic mean over directions.", "The distance to the next band is the least at one k-point, among the states within 0.1 eV of the edge.", "In reality an actinide's 5f bands are much changed by spin–orbit coupling and by correlation, which are left out, so the figures for any edge that is made of them are only a rough guide.", "Coordinates of k are in the reciprocal axes of the conventional cell.", "The remaining notes are on the crystal's structure and ground state.", "Nearly all the compounds of Fr from which the hull is built are copies of like elements' compounds, so a missing competing phase is likelier than usual.", "The gap of a halide in r²SCAN is typically 25 to 35% too narrow, by our tests."], "caution": "Some of these results are doubtful; see the notes after them.", "values": {"electron_mass_mₑ": 0.7, "electron_masses_by_direction_mₑ": {"in the ab plane": 0.92, "along c": 0.48}, "electron_density_of_states_mass_mₑ": 0.69, "effective_density_of_conduction_states_at_300_K_per_cm3": 1.4e+19, "conduction_bottom_at": "Γ", "distance_to_the_next_conduction_band_eV": 0.77, "hole_mass_mₑ": 17, "hole_masses_by_direction_mₑ": {"in the ab plane": 20, "along c": 14}, "hole_density_of_states_mass_mₑ": 25, "effective_density_of_valence_states_at_300_K_per_cm3": 3.2e+21, "valence_top_at": "near k = (0.26, 0.22, 0.49)", "distance_to_the_next_valence_band_eV": 0.0}, "structure": {"cell": {"a": 7.355, "c": 3.897}, "sites": [["Fr", "2c", "1/3", "2/3", 0], ["Th", "1b", 0, 0, 0.5], ["F", "3f", 0.205, 0, 0], ["F", "3g", 0.6898, 0, 0.5]], "relaxed_in": "r²SCAN", "starting_structure": "a guess, made by putting other elements into another crystal's structure, with its cell estimated from like compounds, by learned potentials and a fit to DFT's volumes"}, "ground_state": {"method": "r²SCAN", "program": "dft", "energy_above_hull_meV_per_atom": 0, "magnetic_order": "none"}, "notes_on_the_results": {"notes": ["HSE06 puts the valence top at M, so the holes' masses may differ from these.", "A check of the slopes at some points suggests that the interpolation makes the holes about 9% too heavy."], "on_the_method": {"known_error": "We have no test on bands as narrow as its holes', whose masses depend strongly on the functional, and whose real carriers often hop as small polarons."}}, "run_times": {"this_property": ["r²SCAN single point with band energies, 4 runs (9 atoms, 54 k-points): from 5 s (bands at 1 k-point) to 22 s (bands at 129 k-points) on 4 vCPUs, summing to 59 s.", "r²SCAN single point with band energies, 2 runs (9 atoms, 54 k-points, bands at 320 k-points): 13 s each on 16 vCPUs (AMD EPYC).", "BoltzTraP2, band interpolation and Boltzmann transport (9 atoms, 9 bands, 196 irreducible k-points): 7 s on 4 vCPUs (Intel Xeon).", "Together these used 11 vCPU-minutes."]}}